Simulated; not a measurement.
{"series": "Thermal ALD on Pt(111) with NH3 and then H2", "what_changes": "the metal's precursor", "about": "These values are gathered from the members' own records, and the series may have further members that aren't given here. A pair of members is compared in the methods that have both. The methods disagree on it if two put it in opposite orders, each by more than any stated margin, and it's otherwise too close to tell if one is within that margin. Signs are counted likewise. A percentage is null where the mean size is within the margin. Agreement between methods doesn't show that they're right.", "quantities": [{"quantity": "the lowest temperature at which the film grows, limited or not, in K", "methods_and_checks": ["Our own mean-field simulations of thermal ALD on one face of the film, every 25 °C from 50 to 650 °C, with rate constants from plane-wave DFT: rev-vdW-DF2's structures and vibrations, and each functional's single points. Doses are 10 Pa of the precursor for 2 s and 100 Pa of each co-reactant for 10 s. optB88-vdW is close kin to rev-vdW-DF2, and RPBE has no dispersion, which can give a molecule a false barrier to landing. The model has only the film's own surface and buries free carbon only where a quantity says so, so it can miss the decomposition that ends a real window. It assumes that by-products never return, so that an uphill cycle can run, that a dose of Si or B limits itself, and that just one layer of a compound film can react in a cycle, and mixes freely. It also assumes that H and a co-reactant's own species don't crowd the precursor's, though in DFT's layers they do. Many windows rest on that, so a note gives rev-vdW-DF2's value with shared crowding where it differs. Each cycle has its own list of steps, whose choice can change a carbon-bearing precursor's growth hundreds of times, and decide whether there is any. A full layer can jam, since a step's products need their whole size in it, which can give a false lack of growth. Growth can be very sensitive to those sizes: making one residue 7% smaller cut one cycle's a hundredfold, and giving fragments that differ only in H their own sizes, in place of one, moved some onsets by over 200 K, in several functionals alike. Growth counts as the film's where it's near its composition, the precursor doesn't go on depositing with its residues, and no one foreign solid stays favoured, with over one atom a nm² of its foreign elements on the face, through all the doses (in unlimited growth, the precursor's) of the last cycle, or of most of the last ones where they swing. One usually is after some dose, so a real film may be impure. Growth doesn't count as self-limited where a longer dose of the precursor, or of a co-reactant with Al or Zn, was found to raise the deposit steeply, to several layers. All four functionals put every checked deposition from a halide, a carbonyl or RuO4 too far uphill, by about half of its enthalpy's mean size, so a lack of growth, or etching, may be false even where they agree. This model missed our pass mark against published processes (70% of each outcome right, and temperatures within 50 K, better than guessing their median and 75% in order). So did an earlier version, whose cases guided its changes. It ran at its own doses, on flat faces, and is fitted to no case, but wasn't built blind to any. Growth counted, self-limited or not, at any temperature that the paper tried, unless one foreign solid stayed favoured. The figures are rev-vdW-DF2's. Its new cases are too few for a pass. Of 6 processes that grew the metal, it grew it in 3, but all of those are just old cases with one more dose. In 6 that grew an oxide or a nitride, it grew no metal, but nothing else either. For 7 precursors, its temperatures of decomposition were a mean 219 K from the published ones (42% of the absolute temperature; +162 K with its sign), or 120 K (23%; +40 K) if their carbon can become graphite, against 85 K for guessing their median. Many of the published ones are only upper bounds, and one is disputed. On the old cases, which are no test of the changes, it grew the metal in 19 of the 24 that did (RPBE in 4, and rev-vdW-DF2 in 2 if every adsorbate crowds every other), and wrongly in 3 of the 11 that didn't. It was off by 78 K (16%; +58 K) in 18 lowest reported temperatures of growth, against 47 K for guessing, and by 267 K (50%; +255 K) in 8 of decomposition, or 126 K (24%; +37 K) with graphite, against 86 K. Temperatures outside 50 to 650 °C count as those ends, and without graphite 9 of the 15 precursors didn't decompose below 650 °C. Most of the processes that grew the metal burn the ligands of Ru, Rh or Ir, and none confirms the model's growth from a chloride, or of a silicide or an aluminide. The model also missed our pass mark on published processes for Co, Cu, Ni, Pt, W and four nitrides, with no silicide or aluminide among them. They were listed beforehand, but the model was then changed after runs on closely related cycles, and a few weren't calculated. In rev-vdW-DF2 it grew the metal in 13 of 15 that did (7 if every adsorbate crowds every other, and 4 in RPBE), though two of those were only a Cu precursor's own decomposition. The count stayed at 13 until more of nitrogen's steps were added, which made it 14, but that came after these results had been seen, so the gain is no test. It grew the metal in just 2 of 12 more that had been set aside as poorer tests. It grew a conducting nitride in 2 of 10 that did, and only from 450 °C. Of 28 that gave an oxide, another nitride or nothing, it wrongly grew the conductor in 11 (4 with that crowding), and nothing in 14. With O₂ or O₃ as the only co-reactant, all 12 processes of Co, Cu, Ni and W really gave oxides, but it gave the metal in 7. It was off by a mean 122 K (23% of the absolute temperature; +89 K with its sign) in 11 lowest reported temperatures of growth, most of all on the nitrides, against 79 K for guessing their median. In 11 temperatures of decomposition, many only bounds and none on Cu or Ni, it was off by 264 K (51%; +264 K), or 135 K (26%; +84 K) with graphite, against 66 K. Those figures count as 650 °C the 2 that didn't grow below that, and the 7 that didn't decompose (1 with graphite)."], "members": [{"member": "Pt(CH2CHCH2)2", "note": "Perhaps lower in r²SCAN+rVV10 and RPBE. With shared crowding, 323 K. The cycles already deposit from 323 K in rev-vdW-DF2 (solid C) and 323 K in optB88-vdW (solid C), and only the favouring of that solid keeps this from counting. How much of it would form wasn't calculated. At 300 °C rev-vdW-DF2 favours solid C after Pt(CH2CHCH2)2, by 1.39 eV an atom; and C after NH3, by 0.66 eV an atom. The model keeps such atoms on top, for another dose to remove, so a real film may be less pure, or that solid. As the precursor lands, a ligand already lets go of much of its hold on the metal, so its binding includes that, and its first barriers aren't those of the whole molecule. Whether a search finds such a form is partly chance, and can make similar precursors' binding differ by over 2 eV. The precursor's carbon has no sink in the model's main runs, so any that stays shuts the face, and limits the growth by assumption. A lack of deposition by the precursor alone, or a window's upper end, is therefore no sign that it's stable. In the other limit, if its carbon can also become graphite with no barrier, which may be too easy, the precursor alone first goes on depositing at 50 °C in rev-vdW-DF2. Only bare C atoms and chains become graphite, so any other fragments can jam the face, and delay that by over 100 K. Growth counts as self-limited at 250 to 325 °C in rev-vdW-DF2; 300 to 400 °C in r²SCAN+rVV10; 275 °C in optB88-vdW; 650 °C in RPBE, though it's unlimited at a lower temperature. Only thresholds tell the two apart, so it may still rise in step with the dose.", "rev-vdW-DF2": 548.0, "r²SCAN+rVV10": 323.0, "optB88-vdW": 548.0, "RPBE": 323.0}, {"member": "Pt(CH3)2(CO)2", "note": "None up to 923 K in rev-vdW-DF2, optB88-vdW and RPBE. Perhaps lower in r²SCAN+rVV10. The cycles already deposit from 323 K in rev-vdW-DF2 (solid C), 323 K in optB88-vdW (solid C) and 323 K in RPBE (solid C), and only the favouring of that solid keeps this from counting. How much of it would form wasn't calculated. The precursor's carbon has no sink in the model's main runs, so any that stays shuts the face, and limits the growth by assumption. A lack of deposition by the precursor alone, or a window's upper end, is therefore no sign that it's stable. In the other limit, if its carbon can also become graphite with no barrier, which may be too easy, the precursor alone first goes on depositing at 125 °C in rev-vdW-DF2. Only bare C atoms and chains become graphite, so any other fragments can jam the face, and delay that by over 100 K. Growth counts as self-limited at 125 °C in optB88-vdW, but may not be saturated, since at up to 100 K less the deposit rises steeply with a longer dose.", "r²SCAN+rVV10": 323.0}, {"member": "Pt(CH3)2(cod)", "note": "None up to 923 K in RPBE. With shared crowding, 748 K. The cycles already deposit from 573 K in rev-vdW-DF2 (solid C) and 598 K in optB88-vdW (solid C), and only the favouring of that solid keeps this from counting. How much of it would form wasn't calculated. At 400 °C rev-vdW-DF2 favours solid C after Pt(CH3)2(cod), by 1.16 eV an atom. The model keeps such atoms on top, for another dose to remove, so a real film may be less pure, or that solid. As the precursor lands, a ligand already lets go of much of its hold on the metal, so its binding includes that, and its first barriers aren't those of the whole molecule. Whether a search finds such a form is partly chance, and can make similar precursors' binding differ by over 2 eV. The precursor's carbon has no sink in the model's main runs, so any that stays shuts the face, and limits the growth by assumption. A lack of deposition by the precursor alone, or a window's upper end, is therefore no sign that it's stable. In the other limit, if its carbon can also become graphite with no barrier, which may be too easy, the precursor alone first goes on depositing at 450 °C in rev-vdW-DF2. Only bare C atoms and chains become graphite, so any other fragments can jam the face, and delay that by over 100 K.", "rev-vdW-DF2": 673.0, "r²SCAN+rVV10": 548.0, "optB88-vdW": 698.0}, {"member": "Pt(CH3)3Cp", "note": "None up to 923 K in RPBE. Perhaps lower in rev-vdW-DF2. The cycles already deposit from 323 K in optB88-vdW (solid C), and only the favouring of that solid keeps this from counting. How much of it would form wasn't calculated. At 125 °C rev-vdW-DF2 favours solid C after Pt(CH3)3Cp, by 1.02 eV an atom; and C after NH3, by 1.02 eV an atom. The model keeps such atoms on top, for another dose to remove, so a real film may be less pure, or that solid. As the precursor lands, a ligand already lets go of much of its hold on the metal, so its binding includes that, and its first barriers aren't those of the whole molecule. Whether a search finds such a form is partly chance, and can make similar precursors' binding differ by over 2 eV. The precursor's carbon has no sink in the model's main runs, so any that stays shuts the face, and limits the growth by assumption. A lack of deposition by the precursor alone, or a window's upper end, is therefore no sign that it's stable. In the other limit, if its carbon can also become graphite with no barrier, which may be too easy, the precursor alone first goes on depositing at 425 °C in rev-vdW-DF2. Only bare C atoms and chains become graphite, so any other fragments can jam the face, and delay that by over 100 K. At 375 °C in optB88-vdW the cycles don't settle, but swing, and their mean is given. Such swings need the model's uniform layer, and may not be real.", "rev-vdW-DF2": 323.0, "r²SCAN+rVV10": 398.0, "optB88-vdW": 698.0}, {"member": "Pt(MeCp)(CH3)3", "note": "None up to 923 K in RPBE. With shared crowding, 373 K. The cycles already deposit from 598 K in rev-vdW-DF2 (solid C) and 648 K in optB88-vdW (solid C), and only the favouring of that solid keeps this from counting. How much of it would form wasn't calculated. At 400 °C rev-vdW-DF2 favours solid C after Pt(MeCp)(CH3)3, by 0.95 eV an atom; and C after NH3, by 0.06 eV an atom. The model keeps such atoms on top, for another dose to remove, so a real film may be less pure, or that solid. The precursor's carbon has no sink in the model's main runs, so any that stays shuts the face, and limits the growth by assumption. A lack of deposition by the precursor alone, or a window's upper end, is therefore no sign that it's stable. In the other limit, if its carbon can also become graphite with no barrier, which may be too easy, the precursor alone first goes on depositing at 425 °C in rev-vdW-DF2. Only bare C atoms and chains become graphite, so any other fragments can jam the face, and delay that by over 100 K. ", "rev-vdW-DF2": 673.0, "r²SCAN+rVV10": 573.0, "optB88-vdW": 698.0}, {"member": "Pt(PF3)4", "note": "None up to 923 K in RPBE. Perhaps lower in rev-vdW-DF2, r²SCAN+rVV10 and optB88-vdW. ", "rev-vdW-DF2": 323.0, "r²SCAN+rVV10": 323.0, "optB88-vdW": 323.0}, {"member": "Pt(acac)2", "note": "None up to 923 K in RPBE. With shared crowding, 423 K. The cycles already deposit from 373 K in rev-vdW-DF2 (solid C) and 323 K in optB88-vdW (solid C), and only the favouring of that solid keeps this from counting. How much of it would form wasn't calculated. At 300 °C rev-vdW-DF2 favours solid C after Pt(acac)2, by 1.09 eV an atom. The model keeps such atoms on top, for another dose to remove, so a real film may be less pure, or that solid. The precursor's carbon has no sink in the model's main runs, so any that stays shuts the face, and limits the growth by assumption. A lack of deposition by the precursor alone, or a window's upper end, is therefore no sign that it's stable. In the other limit, if its carbon can also become graphite with no barrier, which may be too easy, the precursor alone first goes on depositing at 175 °C in rev-vdW-DF2. Only bare C atoms and chains become graphite, so any other fragments can jam the face, and delay that by over 100 K.", "rev-vdW-DF2": 398.0, "r²SCAN+rVV10": 398.0, "optB88-vdW": 448.0}, {"member": "PtF6", "note": "None up to 923 K in RPBE. Perhaps lower in rev-vdW-DF2, r²SCAN+rVV10 and optB88-vdW. At 100 °C rev-vdW-DF2 favours solid PtF4 after PtF6, by 0.26 eV an atom. The model keeps such atoms on top, for another dose to remove, so a real film may be less pure, or that solid. PtF4 or PtF5 leaves as fast as its vapour pressure in the model allows at 50 to 75 °C in rev-vdW-DF2; 175 to 225 °C in r²SCAN+rVV10; 125 to 150 °C in optB88-vdW. That rate is an upper bound, and the pressure can be several powers of ten off, so any etching, onset or end of growth there is unsure.", "rev-vdW-DF2": 323.0, "r²SCAN+rVV10": 323.0, "optB88-vdW": 323.0}], "agreement": {"margin": 25.0, "all methods but RPBE": {"on_each_member's_sign": {"agree": 7, "disagree": 0}, "on_each_pair's_order": {"agree": 10, "disagree": 3, "too_close_to_tell": 8}}, "all methods": {"on_each_member's_sign": {"agree": 7, "disagree": 0}, "on_each_pair's_order": {"agree": 10, "disagree": 3, "too_close_to_tell": 8}}, "rev-vdW-DF2 against r²SCAN+rVV10": {"on_each_member's_sign": {"agree": 7, "disagree": 0}, "on_each_pair's_order": {"agree": 12, "disagree": 2, "too_close_to_tell": 7}, "mean_difference": 53.6, "mean_absolute_difference_as_percent_of_the_mean_size": 18.2, "mean_absolute_difference_in_changes_between_members_as_percent_of_their_mean_size": 98.0}, "optB88-vdW against r²SCAN+rVV10": {"on_each_member's_sign": {"agree": 7, "disagree": 0}, "on_each_pair's_order": {"agree": 13, "disagree": 1, "too_close_to_tell": 7}, "mean_difference": 121.0, "mean_absolute_difference_as_percent_of_the_mean_size": 29.5, "mean_absolute_difference_in_changes_between_members_as_percent_of_their_mean_size": 113.7}}}, {"quantity": "the lowest temperature at which the precursor by itself goes on depositing its metal, or a carbide, nitride, oxide or phosphide of it, in K", "methods_and_checks": ["Our own mean-field simulations of thermal ALD on one face of the film, every 25 °C from 50 to 650 °C, with rate constants from plane-wave DFT: rev-vdW-DF2's structures and vibrations, and each functional's single points. Doses are 10 Pa of the precursor for 2 s and 100 Pa of each co-reactant for 10 s. optB88-vdW is close kin to rev-vdW-DF2, and RPBE has no dispersion, which can give a molecule a false barrier to landing. The model has only the film's own surface and buries free carbon only where a quantity says so, so it can miss the decomposition that ends a real window. It assumes that by-products never return, so that an uphill cycle can run, that a dose of Si or B limits itself, and that just one layer of a compound film can react in a cycle, and mixes freely. It also assumes that H and a co-reactant's own species don't crowd the precursor's, though in DFT's layers they do. Many windows rest on that, so a note gives rev-vdW-DF2's value with shared crowding where it differs. Each cycle has its own list of steps, whose choice can change a carbon-bearing precursor's growth hundreds of times, and decide whether there is any. A full layer can jam, since a step's products need their whole size in it, which can give a false lack of growth. Growth can be very sensitive to those sizes: making one residue 7% smaller cut one cycle's a hundredfold, and giving fragments that differ only in H their own sizes, in place of one, moved some onsets by over 200 K, in several functionals alike. Growth counts as the film's where it's near its composition, the precursor doesn't go on depositing with its residues, and no one foreign solid stays favoured, with over one atom a nm² of its foreign elements on the face, through all the doses (in unlimited growth, the precursor's) of the last cycle, or of most of the last ones where they swing. One usually is after some dose, so a real film may be impure. Growth doesn't count as self-limited where a longer dose of the precursor, or of a co-reactant with Al or Zn, was found to raise the deposit steeply, to several layers. All four functionals put every checked deposition from a halide, a carbonyl or RuO4 too far uphill, by about half of its enthalpy's mean size, so a lack of growth, or etching, may be false even where they agree. This model missed our pass mark against published processes (70% of each outcome right, and temperatures within 50 K, better than guessing their median and 75% in order). So did an earlier version, whose cases guided its changes. It ran at its own doses, on flat faces, and is fitted to no case, but wasn't built blind to any. Growth counted, self-limited or not, at any temperature that the paper tried, unless one foreign solid stayed favoured. The figures are rev-vdW-DF2's. Its new cases are too few for a pass. Of 6 processes that grew the metal, it grew it in 3, but all of those are just old cases with one more dose. In 6 that grew an oxide or a nitride, it grew no metal, but nothing else either. For 7 precursors, its temperatures of decomposition were a mean 219 K from the published ones (42% of the absolute temperature; +162 K with its sign), or 120 K (23%; +40 K) if their carbon can become graphite, against 85 K for guessing their median. Many of the published ones are only upper bounds, and one is disputed. On the old cases, which are no test of the changes, it grew the metal in 19 of the 24 that did (RPBE in 4, and rev-vdW-DF2 in 2 if every adsorbate crowds every other), and wrongly in 3 of the 11 that didn't. It was off by 78 K (16%; +58 K) in 18 lowest reported temperatures of growth, against 47 K for guessing, and by 267 K (50%; +255 K) in 8 of decomposition, or 126 K (24%; +37 K) with graphite, against 86 K. Temperatures outside 50 to 650 °C count as those ends, and without graphite 9 of the 15 precursors didn't decompose below 650 °C. Most of the processes that grew the metal burn the ligands of Ru, Rh or Ir, and none confirms the model's growth from a chloride, or of a silicide or an aluminide. The model also missed our pass mark on published processes for Co, Cu, Ni, Pt, W and four nitrides, with no silicide or aluminide among them. They were listed beforehand, but the model was then changed after runs on closely related cycles, and a few weren't calculated. In rev-vdW-DF2 it grew the metal in 13 of 15 that did (7 if every adsorbate crowds every other, and 4 in RPBE), though two of those were only a Cu precursor's own decomposition. The count stayed at 13 until more of nitrogen's steps were added, which made it 14, but that came after these results had been seen, so the gain is no test. It grew the metal in just 2 of 12 more that had been set aside as poorer tests. It grew a conducting nitride in 2 of 10 that did, and only from 450 °C. Of 28 that gave an oxide, another nitride or nothing, it wrongly grew the conductor in 11 (4 with that crowding), and nothing in 14. With O₂ or O₃ as the only co-reactant, all 12 processes of Co, Cu, Ni and W really gave oxides, but it gave the metal in 7. It was off by a mean 122 K (23% of the absolute temperature; +89 K with its sign) in 11 lowest reported temperatures of growth, most of all on the nitrides, against 79 K for guessing their median. In 11 temperatures of decomposition, many only bounds and none on Cu or Ni, it was off by 264 K (51%; +264 K), or 135 K (26%; +84 K) with graphite, against 66 K. Those figures count as 650 °C the 2 that didn't grow below that, and the 7 that didn't decompose (1 with graphite)."], "members": [{"member": "Pt(CH2CHCH2)2", "note": "Perhaps lower in rev-vdW-DF2, r²SCAN+rVV10 and optB88-vdW. As the precursor lands, a ligand already lets go of much of its hold on the metal, so its binding includes that, and its first barriers aren't those of the whole molecule. Whether a search finds such a form is partly chance, and can make similar precursors' binding differ by over 2 eV. The precursor's carbon has no sink in the model's main runs, so any that stays shuts the face, and limits the growth by assumption. A lack of deposition by the precursor alone, or a window's upper end, is therefore no sign that it's stable. In the other limit, if its carbon can also become graphite with no barrier, which may be too easy, the precursor alone first goes on depositing at 50 °C in rev-vdW-DF2. Only bare C atoms and chains become graphite, so any other fragments can jam the face, and delay that by over 100 K.", "rev-vdW-DF2": 323.0, "r²SCAN+rVV10": 323.0, "optB88-vdW": 323.0, "RPBE": 473.0}, {"member": "Pt(CH3)2(CO)2", "note": "With shared crowding, 473 K. The precursor's carbon has no sink in the model's main runs, so any that stays shuts the face, and limits the growth by assumption. A lack of deposition by the precursor alone, or a window's upper end, is therefore no sign that it's stable. In the other limit, if its carbon can also become graphite with no barrier, which may be too easy, the precursor alone first goes on depositing at 125 °C in rev-vdW-DF2. Only bare C atoms and chains become graphite, so any other fragments can jam the face, and delay that by over 100 K.", "rev-vdW-DF2": 398.0, "r²SCAN+rVV10": 398.0, "optB88-vdW": 398.0, "RPBE": 398.0}, {"member": "Pt(CH3)2(cod)", "note": "No temperature can be given in rev-vdW-DF2, r²SCAN+rVV10, optB88-vdW and RPBE. As the precursor lands, a ligand already lets go of much of its hold on the metal, so its binding includes that, and its first barriers aren't those of the whole molecule. Whether a search finds such a form is partly chance, and can make similar precursors' binding differ by over 2 eV. The precursor's carbon has no sink in the model's main runs, so any that stays shuts the face, and limits the growth by assumption. A lack of deposition by the precursor alone, or a window's upper end, is therefore no sign that it's stable. In the other limit, if its carbon can also become graphite with no barrier, which may be too easy, the precursor alone first goes on depositing at 450 °C in rev-vdW-DF2. Only bare C atoms and chains become graphite, so any other fragments can jam the face, and delay that by over 100 K."}, {"member": "Pt(CH3)3Cp", "note": "No temperature can be given in rev-vdW-DF2, r²SCAN+rVV10 and RPBE. As the precursor lands, a ligand already lets go of much of its hold on the metal, so its binding includes that, and its first barriers aren't those of the whole molecule. Whether a search finds such a form is partly chance, and can make similar precursors' binding differ by over 2 eV. The precursor's carbon has no sink in the model's main runs, so any that stays shuts the face, and limits the growth by assumption. A lack of deposition by the precursor alone, or a window's upper end, is therefore no sign that it's stable. In the other limit, if its carbon can also become graphite with no barrier, which may be too easy, the precursor alone first goes on depositing at 425 °C in rev-vdW-DF2. Only bare C atoms and chains become graphite, so any other fragments can jam the face, and delay that by over 100 K.", "optB88-vdW": 923.0}, {"member": "Pt(MeCp)(CH3)3", "note": "No temperature can be given in rev-vdW-DF2, r²SCAN+rVV10 and RPBE. The precursor's carbon has no sink in the model's main runs, so any that stays shuts the face, and limits the growth by assumption. A lack of deposition by the precursor alone, or a window's upper end, is therefore no sign that it's stable. In the other limit, if its carbon can also become graphite with no barrier, which may be too easy, the precursor alone first goes on depositing at 425 °C in rev-vdW-DF2. Only bare C atoms and chains become graphite, so any other fragments can jam the face, and delay that by over 100 K.", "optB88-vdW": 923.0}, {"member": "Pt(PF3)4", "note": "None up to 923 K in RPBE. Perhaps lower in rev-vdW-DF2, r²SCAN+rVV10 and optB88-vdW.", "rev-vdW-DF2": 323.0, "r²SCAN+rVV10": 323.0, "optB88-vdW": 323.0}, {"member": "Pt(acac)2", "note": "No temperature can be given in rev-vdW-DF2 and RPBE. The precursor's carbon has no sink in the model's main runs, so any that stays shuts the face, and limits the growth by assumption. A lack of deposition by the precursor alone, or a window's upper end, is therefore no sign that it's stable. In the other limit, if its carbon can also become graphite with no barrier, which may be too easy, the precursor alone first goes on depositing at 175 °C in rev-vdW-DF2. Only bare C atoms and chains become graphite, so any other fragments can jam the face, and delay that by over 100 K.", "r²SCAN+rVV10": 673.0, "optB88-vdW": 598.0}, {"member": "PtF6", "note": "None up to 923 K in rev-vdW-DF2, r²SCAN+rVV10, optB88-vdW and RPBE. PtF4 leaves as fast as its vapour pressure in the model allows at 50 to 75 °C in rev-vdW-DF2; 175 °C in r²SCAN+rVV10; 125 °C in optB88-vdW. That rate is an upper bound, and the pressure can be several powers of ten off, so any etching, onset or end of growth there is unsure."}], "agreement": {"margin": 25.0, "all methods but RPBE": {"on_each_member's_sign": {"agree": 4, "disagree": 0}, "on_each_pair's_order": {"agree": 5, "disagree": 0, "too_close_to_tell": 1}}, "all methods": {"on_each_member's_sign": {"agree": 4, "disagree": 0}, "on_each_pair's_order": {"agree": 4, "disagree": 1, "too_close_to_tell": 1}}, "r²SCAN+rVV10 against optB88-vdW": {"on_each_member's_sign": {"agree": 4, "disagree": 0}, "on_each_pair's_order": {"agree": 5, "disagree": 0, "too_close_to_tell": 1}, "mean_difference": 18.8, "mean_absolute_difference_as_percent_of_the_mean_size": 4.6, "mean_absolute_difference_in_changes_between_members_as_percent_of_their_mean_size": 25.0}, "rev-vdW-DF2 against optB88-vdW": {"on_each_member's_sign": {"agree": 3, "disagree": 0}, "on_each_pair's_order": {"agree": 2, "disagree": 0, "too_close_to_tell": 1}, "mean_difference": 0.0, "mean_absolute_difference_as_percent_of_the_mean_size": 0.0, "mean_absolute_difference_in_changes_between_members_as_percent_of_their_mean_size": 0.0}, "RPBE against optB88-vdW": {"on_each_member's_sign": {"agree": 2, "disagree": 0}, "on_each_pair's_order": {"agree": 0, "disagree": 1}, "mean_difference": 75.0, "mean_absolute_difference_as_percent_of_the_mean_size": 20.8, "mean_absolute_difference_in_changes_between_members_as_percent_of_their_mean_size": 200.0}}}, {"quantity": "the lowest temperature at which one dose of the precursor by itself leaves a C atom a nm² in broken ligands, in K", "methods_and_checks": ["Our own mean-field simulations of thermal ALD on one face of the film, every 25 °C from 50 to 650 °C, with rate constants from plane-wave DFT: rev-vdW-DF2's structures and vibrations, and each functional's single points. Doses are 10 Pa of the precursor for 2 s and 100 Pa of each co-reactant for 10 s. optB88-vdW is close kin to rev-vdW-DF2, and RPBE has no dispersion, which can give a molecule a false barrier to landing. The model has only the film's own surface and buries free carbon only where a quantity says so, so it can miss the decomposition that ends a real window. It assumes that by-products never return, so that an uphill cycle can run, that a dose of Si or B limits itself, and that just one layer of a compound film can react in a cycle, and mixes freely. It also assumes that H and a co-reactant's own species don't crowd the precursor's, though in DFT's layers they do. Many windows rest on that, so a note gives rev-vdW-DF2's value with shared crowding where it differs. Each cycle has its own list of steps, whose choice can change a carbon-bearing precursor's growth hundreds of times, and decide whether there is any. A full layer can jam, since a step's products need their whole size in it, which can give a false lack of growth. Growth can be very sensitive to those sizes: making one residue 7% smaller cut one cycle's a hundredfold, and giving fragments that differ only in H their own sizes, in place of one, moved some onsets by over 200 K, in several functionals alike. Growth counts as the film's where it's near its composition, the precursor doesn't go on depositing with its residues, and no one foreign solid stays favoured, with over one atom a nm² of its foreign elements on the face, through all the doses (in unlimited growth, the precursor's) of the last cycle, or of most of the last ones where they swing. One usually is after some dose, so a real film may be impure. Growth doesn't count as self-limited where a longer dose of the precursor, or of a co-reactant with Al or Zn, was found to raise the deposit steeply, to several layers. All four functionals put every checked deposition from a halide, a carbonyl or RuO4 too far uphill, by about half of its enthalpy's mean size, so a lack of growth, or etching, may be false even where they agree. This model missed our pass mark against published processes (70% of each outcome right, and temperatures within 50 K, better than guessing their median and 75% in order). So did an earlier version, whose cases guided its changes. It ran at its own doses, on flat faces, and is fitted to no case, but wasn't built blind to any. Growth counted, self-limited or not, at any temperature that the paper tried, unless one foreign solid stayed favoured. The figures are rev-vdW-DF2's. Its new cases are too few for a pass. Of 6 processes that grew the metal, it grew it in 3, but all of those are just old cases with one more dose. In 6 that grew an oxide or a nitride, it grew no metal, but nothing else either. For 7 precursors, its temperatures of decomposition were a mean 219 K from the published ones (42% of the absolute temperature; +162 K with its sign), or 120 K (23%; +40 K) if their carbon can become graphite, against 85 K for guessing their median. Many of the published ones are only upper bounds, and one is disputed. On the old cases, which are no test of the changes, it grew the metal in 19 of the 24 that did (RPBE in 4, and rev-vdW-DF2 in 2 if every adsorbate crowds every other), and wrongly in 3 of the 11 that didn't. It was off by 78 K (16%; +58 K) in 18 lowest reported temperatures of growth, against 47 K for guessing, and by 267 K (50%; +255 K) in 8 of decomposition, or 126 K (24%; +37 K) with graphite, against 86 K. Temperatures outside 50 to 650 °C count as those ends, and without graphite 9 of the 15 precursors didn't decompose below 650 °C. Most of the processes that grew the metal burn the ligands of Ru, Rh or Ir, and none confirms the model's growth from a chloride, or of a silicide or an aluminide. The model also missed our pass mark on published processes for Co, Cu, Ni, Pt, W and four nitrides, with no silicide or aluminide among them. They were listed beforehand, but the model was then changed after runs on closely related cycles, and a few weren't calculated. In rev-vdW-DF2 it grew the metal in 13 of 15 that did (7 if every adsorbate crowds every other, and 4 in RPBE), though two of those were only a Cu precursor's own decomposition. The count stayed at 13 until more of nitrogen's steps were added, which made it 14, but that came after these results had been seen, so the gain is no test. It grew the metal in just 2 of 12 more that had been set aside as poorer tests. It grew a conducting nitride in 2 of 10 that did, and only from 450 °C. Of 28 that gave an oxide, another nitride or nothing, it wrongly grew the conductor in 11 (4 with that crowding), and nothing in 14. With O₂ or O₃ as the only co-reactant, all 12 processes of Co, Cu, Ni and W really gave oxides, but it gave the metal in 7. It was off by a mean 122 K (23% of the absolute temperature; +89 K with its sign) in 11 lowest reported temperatures of growth, most of all on the nitrides, against 79 K for guessing their median. In 11 temperatures of decomposition, many only bounds and none on Cu or Ni, it was off by 264 K (51%; +264 K), or 135 K (26%; +84 K) with graphite, against 66 K. Those figures count as 650 °C the 2 that didn't grow below that, and the 7 that didn't decompose (1 with graphite)."], "members": [{"member": "Pt(CH2CHCH2)2", "note": "Perhaps lower in rev-vdW-DF2, r²SCAN+rVV10 and optB88-vdW. As the precursor lands, a ligand already lets go of much of its hold on the metal, so its binding includes that, and its first barriers aren't those of the whole molecule. Whether a search finds such a form is partly chance, and can make similar precursors' binding differ by over 2 eV. The precursor's carbon has no sink in the model's main runs, so any that stays shuts the face, and limits the growth by assumption. A lack of deposition by the precursor alone, or a window's upper end, is therefore no sign that it's stable. In the other limit, if its carbon can also become graphite with no barrier, which may be too easy, the precursor alone first goes on depositing at 50 °C in rev-vdW-DF2. Only bare C atoms and chains become graphite, so any other fragments can jam the face, and delay that by over 100 K.", "rev-vdW-DF2": 323.0, "r²SCAN+rVV10": 323.0, "optB88-vdW": 323.0, "RPBE": 348.0}, {"member": "Pt(CH3)2(CO)2", "note": "Perhaps lower in rev-vdW-DF2, r²SCAN+rVV10, optB88-vdW and RPBE. The precursor's carbon has no sink in the model's main runs, so any that stays shuts the face, and limits the growth by assumption. A lack of deposition by the precursor alone, or a window's upper end, is therefore no sign that it's stable. In the other limit, if its carbon can also become graphite with no barrier, which may be too easy, the precursor alone first goes on depositing at 125 °C in rev-vdW-DF2. Only bare C atoms and chains become graphite, so any other fragments can jam the face, and delay that by over 100 K.", "rev-vdW-DF2": 323.0, "r²SCAN+rVV10": 323.0, "optB88-vdW": 323.0, "RPBE": 323.0}, {"member": "Pt(CH3)2(cod)", "note": "None up to 923 K in RPBE. Perhaps lower in rev-vdW-DF2, r²SCAN+rVV10 and optB88-vdW. As the precursor lands, a ligand already lets go of much of its hold on the metal, so its binding includes that, and its first barriers aren't those of the whole molecule. Whether a search finds such a form is partly chance, and can make similar precursors' binding differ by over 2 eV. The precursor's carbon has no sink in the model's main runs, so any that stays shuts the face, and limits the growth by assumption. A lack of deposition by the precursor alone, or a window's upper end, is therefore no sign that it's stable. In the other limit, if its carbon can also become graphite with no barrier, which may be too easy, the precursor alone first goes on depositing at 450 °C in rev-vdW-DF2. Only bare C atoms and chains become graphite, so any other fragments can jam the face, and delay that by over 100 K.", "rev-vdW-DF2": 323.0, "r²SCAN+rVV10": 323.0, "optB88-vdW": 323.0}, {"member": "Pt(CH3)3Cp", "note": "None up to 923 K in RPBE. Perhaps lower in rev-vdW-DF2, r²SCAN+rVV10 and optB88-vdW. As the precursor lands, a ligand already lets go of much of its hold on the metal, so its binding includes that, and its first barriers aren't those of the whole molecule. Whether a search finds such a form is partly chance, and can make similar precursors' binding differ by over 2 eV. The precursor's carbon has no sink in the model's main runs, so any that stays shuts the face, and limits the growth by assumption. A lack of deposition by the precursor alone, or a window's upper end, is therefore no sign that it's stable. In the other limit, if its carbon can also become graphite with no barrier, which may be too easy, the precursor alone first goes on depositing at 425 °C in rev-vdW-DF2. Only bare C atoms and chains become graphite, so any other fragments can jam the face, and delay that by over 100 K.", "rev-vdW-DF2": 323.0, "r²SCAN+rVV10": 323.0, "optB88-vdW": 323.0}, {"member": "Pt(MeCp)(CH3)3", "note": "None up to 923 K in RPBE. Perhaps lower in rev-vdW-DF2, r²SCAN+rVV10 and optB88-vdW. The precursor's carbon has no sink in the model's main runs, so any that stays shuts the face, and limits the growth by assumption. A lack of deposition by the precursor alone, or a window's upper end, is therefore no sign that it's stable. In the other limit, if its carbon can also become graphite with no barrier, which may be too easy, the precursor alone first goes on depositing at 425 °C in rev-vdW-DF2. Only bare C atoms and chains become graphite, so any other fragments can jam the face, and delay that by over 100 K.", "rev-vdW-DF2": 323.0, "r²SCAN+rVV10": 323.0, "optB88-vdW": 323.0}, {"member": "Pt(acac)2", "note": "None up to 923 K in RPBE. Perhaps lower in rev-vdW-DF2, r²SCAN+rVV10 and optB88-vdW. The precursor's carbon has no sink in the model's main runs, so any that stays shuts the face, and limits the growth by assumption. A lack of deposition by the precursor alone, or a window's upper end, is therefore no sign that it's stable. In the other limit, if its carbon can also become graphite with no barrier, which may be too easy, the precursor alone first goes on depositing at 175 °C in rev-vdW-DF2. Only bare C atoms and chains become graphite, so any other fragments can jam the face, and delay that by over 100 K.", "rev-vdW-DF2": 323.0, "r²SCAN+rVV10": 323.0, "optB88-vdW": 323.0}], "agreement": {"margin": 25.0, "all methods but RPBE": {"on_each_member's_sign": {"agree": 6, "disagree": 0}, "on_each_pair's_order": {"agree": 0, "disagree": 0, "too_close_to_tell": 15}}, "all methods": {"on_each_member's_sign": {"agree": 6, "disagree": 0}, "on_each_pair's_order": {"agree": 0, "disagree": 0, "too_close_to_tell": 15}}, "r²SCAN+rVV10 against rev-vdW-DF2": {"on_each_member's_sign": {"agree": 6, "disagree": 0}, "on_each_pair's_order": {"agree": 0, "disagree": 0, "too_close_to_tell": 15}, "mean_difference": 0.0, "mean_absolute_difference_as_percent_of_the_mean_size": 0.0, "mean_absolute_difference_in_changes_between_members_as_percent_of_their_mean_size": null}, "optB88-vdW against rev-vdW-DF2": {"on_each_member's_sign": {"agree": 6, "disagree": 0}, "on_each_pair's_order": {"agree": 0, "disagree": 0, "too_close_to_tell": 15}, "mean_difference": 0.0, "mean_absolute_difference_as_percent_of_the_mean_size": 0.0, "mean_absolute_difference_in_changes_between_members_as_percent_of_their_mean_size": null}, "RPBE against rev-vdW-DF2": {"on_each_member's_sign": {"agree": 2, "disagree": 0}, "on_each_pair's_order": {"agree": 0, "disagree": 0, "too_close_to_tell": 1}, "mean_difference": 12.5, "mean_absolute_difference_as_percent_of_the_mean_size": 3.9, "mean_absolute_difference_in_changes_between_members_as_percent_of_their_mean_size": null}}}, {"quantity": "the lowest temperature at which the precursor by itself goes on depositing if its carbon can also become graphite with no barrier, in K", "methods_and_checks": ["Our own mean-field simulations of thermal ALD on one face of the film, every 25 °C from 50 to 650 °C, with rate constants from plane-wave DFT: rev-vdW-DF2's structures and vibrations, and each functional's single points. Doses are 10 Pa of the precursor for 2 s and 100 Pa of each co-reactant for 10 s. optB88-vdW is close kin to rev-vdW-DF2, and RPBE has no dispersion, which can give a molecule a false barrier to landing. The model has only the film's own surface and buries free carbon only where a quantity says so, so it can miss the decomposition that ends a real window. It assumes that by-products never return, so that an uphill cycle can run, that a dose of Si or B limits itself, and that just one layer of a compound film can react in a cycle, and mixes freely. It also assumes that H and a co-reactant's own species don't crowd the precursor's, though in DFT's layers they do. Many windows rest on that, so a note gives rev-vdW-DF2's value with shared crowding where it differs. Each cycle has its own list of steps, whose choice can change a carbon-bearing precursor's growth hundreds of times, and decide whether there is any. A full layer can jam, since a step's products need their whole size in it, which can give a false lack of growth. Growth can be very sensitive to those sizes: making one residue 7% smaller cut one cycle's a hundredfold, and giving fragments that differ only in H their own sizes, in place of one, moved some onsets by over 200 K, in several functionals alike. Growth counts as the film's where it's near its composition, the precursor doesn't go on depositing with its residues, and no one foreign solid stays favoured, with over one atom a nm² of its foreign elements on the face, through all the doses (in unlimited growth, the precursor's) of the last cycle, or of most of the last ones where they swing. One usually is after some dose, so a real film may be impure. Growth doesn't count as self-limited where a longer dose of the precursor, or of a co-reactant with Al or Zn, was found to raise the deposit steeply, to several layers. All four functionals put every checked deposition from a halide, a carbonyl or RuO4 too far uphill, by about half of its enthalpy's mean size, so a lack of growth, or etching, may be false even where they agree. This model missed our pass mark against published processes (70% of each outcome right, and temperatures within 50 K, better than guessing their median and 75% in order). So did an earlier version, whose cases guided its changes. It ran at its own doses, on flat faces, and is fitted to no case, but wasn't built blind to any. Growth counted, self-limited or not, at any temperature that the paper tried, unless one foreign solid stayed favoured. The figures are rev-vdW-DF2's. Its new cases are too few for a pass. Of 6 processes that grew the metal, it grew it in 3, but all of those are just old cases with one more dose. In 6 that grew an oxide or a nitride, it grew no metal, but nothing else either. For 7 precursors, its temperatures of decomposition were a mean 219 K from the published ones (42% of the absolute temperature; +162 K with its sign), or 120 K (23%; +40 K) if their carbon can become graphite, against 85 K for guessing their median. Many of the published ones are only upper bounds, and one is disputed. On the old cases, which are no test of the changes, it grew the metal in 19 of the 24 that did (RPBE in 4, and rev-vdW-DF2 in 2 if every adsorbate crowds every other), and wrongly in 3 of the 11 that didn't. It was off by 78 K (16%; +58 K) in 18 lowest reported temperatures of growth, against 47 K for guessing, and by 267 K (50%; +255 K) in 8 of decomposition, or 126 K (24%; +37 K) with graphite, against 86 K. Temperatures outside 50 to 650 °C count as those ends, and without graphite 9 of the 15 precursors didn't decompose below 650 °C. Most of the processes that grew the metal burn the ligands of Ru, Rh or Ir, and none confirms the model's growth from a chloride, or of a silicide or an aluminide. The model also missed our pass mark on published processes for Co, Cu, Ni, Pt, W and four nitrides, with no silicide or aluminide among them. They were listed beforehand, but the model was then changed after runs on closely related cycles, and a few weren't calculated. In rev-vdW-DF2 it grew the metal in 13 of 15 that did (7 if every adsorbate crowds every other, and 4 in RPBE), though two of those were only a Cu precursor's own decomposition. The count stayed at 13 until more of nitrogen's steps were added, which made it 14, but that came after these results had been seen, so the gain is no test. It grew the metal in just 2 of 12 more that had been set aside as poorer tests. It grew a conducting nitride in 2 of 10 that did, and only from 450 °C. Of 28 that gave an oxide, another nitride or nothing, it wrongly grew the conductor in 11 (4 with that crowding), and nothing in 14. With O₂ or O₃ as the only co-reactant, all 12 processes of Co, Cu, Ni and W really gave oxides, but it gave the metal in 7. It was off by a mean 122 K (23% of the absolute temperature; +89 K with its sign) in 11 lowest reported temperatures of growth, most of all on the nitrides, against 79 K for guessing their median. In 11 temperatures of decomposition, many only bounds and none on Cu or Ni, it was off by 264 K (51%; +264 K), or 135 K (26%; +84 K) with graphite, against 66 K. Those figures count as 650 °C the 2 that didn't grow below that, and the 7 that didn't decompose (1 with graphite)."], "members": [{"member": "Pt(CH2CHCH2)2", "note": "Perhaps lower in rev-vdW-DF2, r²SCAN+rVV10 and optB88-vdW. As the precursor lands, a ligand already lets go of much of its hold on the metal, so its binding includes that, and its first barriers aren't those of the whole molecule. Whether a search finds such a form is partly chance, and can make similar precursors' binding differ by over 2 eV. The precursor's carbon has no sink in the model's main runs, so any that stays shuts the face, and limits the growth by assumption. A lack of deposition by the precursor alone, or a window's upper end, is therefore no sign that it's stable. In the other limit, if its carbon can also become graphite with no barrier, which may be too easy, the precursor alone first goes on depositing at 50 °C in rev-vdW-DF2. Only bare C atoms and chains become graphite, so any other fragments can jam the face, and delay that by over 100 K.", "rev-vdW-DF2": 323.0, "r²SCAN+rVV10": 323.0, "optB88-vdW": 323.0, "RPBE": 473.0}, {"member": "Pt(CH3)2(CO)2", "note": "With shared crowding, 473 K. The precursor's carbon has no sink in the model's main runs, so any that stays shuts the face, and limits the growth by assumption. A lack of deposition by the precursor alone, or a window's upper end, is therefore no sign that it's stable. In the other limit, if its carbon can also become graphite with no barrier, which may be too easy, the precursor alone first goes on depositing at 125 °C in rev-vdW-DF2. Only bare C atoms and chains become graphite, so any other fragments can jam the face, and delay that by over 100 K.", "rev-vdW-DF2": 398.0, "r²SCAN+rVV10": 398.0, "optB88-vdW": 398.0, "RPBE": 398.0}, {"member": "Pt(CH3)2(cod)", "note": "No temperature can be given in RPBE. With shared crowding, 673 K. As the precursor lands, a ligand already lets go of much of its hold on the metal, so its binding includes that, and its first barriers aren't those of the whole molecule. Whether a search finds such a form is partly chance, and can make similar precursors' binding differ by over 2 eV. The precursor's carbon has no sink in the model's main runs, so any that stays shuts the face, and limits the growth by assumption. A lack of deposition by the precursor alone, or a window's upper end, is therefore no sign that it's stable. In the other limit, if its carbon can also become graphite with no barrier, which may be too easy, the precursor alone first goes on depositing at 450 °C in rev-vdW-DF2. Only bare C atoms and chains become graphite, so any other fragments can jam the face, and delay that by over 100 K.", "rev-vdW-DF2": 723.0, "r²SCAN+rVV10": 773.0, "optB88-vdW": 673.0}, {"member": "Pt(CH3)3Cp", "note": "No temperature can be given in RPBE. With shared crowding, 723 K. As the precursor lands, a ligand already lets go of much of its hold on the metal, so its binding includes that, and its first barriers aren't those of the whole molecule. Whether a search finds such a form is partly chance, and can make similar precursors' binding differ by over 2 eV. The precursor's carbon has no sink in the model's main runs, so any that stays shuts the face, and limits the growth by assumption. A lack of deposition by the precursor alone, or a window's upper end, is therefore no sign that it's stable. In the other limit, if its carbon can also become graphite with no barrier, which may be too easy, the precursor alone first goes on depositing at 425 °C in rev-vdW-DF2. Only bare C atoms and chains become graphite, so any other fragments can jam the face, and delay that by over 100 K.", "rev-vdW-DF2": 698.0, "r²SCAN+rVV10": 773.0, "optB88-vdW": 698.0}, {"member": "Pt(MeCp)(CH3)3", "note": "No temperature can be given in RPBE. With shared crowding, 673 K. The precursor's carbon has no sink in the model's main runs, so any that stays shuts the face, and limits the growth by assumption. A lack of deposition by the precursor alone, or a window's upper end, is therefore no sign that it's stable. In the other limit, if its carbon can also become graphite with no barrier, which may be too easy, the precursor alone first goes on depositing at 425 °C in rev-vdW-DF2. Only bare C atoms and chains become graphite, so any other fragments can jam the face, and delay that by over 100 K.", "rev-vdW-DF2": 698.0, "r²SCAN+rVV10": 748.0, "optB88-vdW": 498.0}, {"member": "Pt(acac)2", "note": "No temperature can be given in RPBE. With shared crowding, 473 K. The precursor's carbon has no sink in the model's main runs, so any that stays shuts the face, and limits the growth by assumption. A lack of deposition by the precursor alone, or a window's upper end, is therefore no sign that it's stable. In the other limit, if its carbon can also become graphite with no barrier, which may be too easy, the precursor alone first goes on depositing at 175 °C in rev-vdW-DF2. Only bare C atoms and chains become graphite, so any other fragments can jam the face, and delay that by over 100 K.", "rev-vdW-DF2": 448.0, "r²SCAN+rVV10": 423.0, "optB88-vdW": 473.0}], "agreement": {"margin": 25.0, "all methods but RPBE": {"on_each_member's_sign": {"agree": 6, "disagree": 0}, "on_each_pair's_order": {"agree": 10, "disagree": 0, "too_close_to_tell": 5}}, "all methods": {"on_each_member's_sign": {"agree": 6, "disagree": 0}, "on_each_pair's_order": {"agree": 9, "disagree": 1, "too_close_to_tell": 5}}, "r²SCAN+rVV10 against rev-vdW-DF2": {"on_each_member's_sign": {"agree": 6, "disagree": 0}, "on_each_pair's_order": {"agree": 11, "disagree": 0, "too_close_to_tell": 4}, "mean_difference": 25.0, "mean_absolute_difference_as_percent_of_the_mean_size": 6.1, "mean_absolute_difference_in_changes_between_members_as_percent_of_their_mean_size": 22.2}, "optB88-vdW against rev-vdW-DF2": {"on_each_member's_sign": {"agree": 6, "disagree": 0}, "on_each_pair's_order": {"agree": 11, "disagree": 0, "too_close_to_tell": 4}, "mean_difference": -37.5, "mean_absolute_difference_as_percent_of_the_mean_size": 8.4, "mean_absolute_difference_in_changes_between_members_as_percent_of_their_mean_size": 40.5}, "RPBE against rev-vdW-DF2": {"on_each_member's_sign": {"agree": 2, "disagree": 0}, "on_each_pair's_order": {"agree": 0, "disagree": 1}, "mean_difference": 75.0, "mean_absolute_difference_as_percent_of_the_mean_size": 20.8, "mean_absolute_difference_in_changes_between_members_as_percent_of_their_mean_size": 200.0}}}, {"quantity": "the width of the film's window of self-limited growth up to 400 °C, in K (25 for each temperature in it)", "methods_and_checks": ["Our own mean-field simulations of thermal ALD on one face of the film, every 25 °C from 50 to 650 °C, with rate constants from plane-wave DFT: rev-vdW-DF2's structures and vibrations, and each functional's single points. Doses are 10 Pa of the precursor for 2 s and 100 Pa of each co-reactant for 10 s. optB88-vdW is close kin to rev-vdW-DF2, and RPBE has no dispersion, which can give a molecule a false barrier to landing. The model has only the film's own surface and buries free carbon only where a quantity says so, so it can miss the decomposition that ends a real window. It assumes that by-products never return, so that an uphill cycle can run, that a dose of Si or B limits itself, and that just one layer of a compound film can react in a cycle, and mixes freely. It also assumes that H and a co-reactant's own species don't crowd the precursor's, though in DFT's layers they do. Many windows rest on that, so a note gives rev-vdW-DF2's value with shared crowding where it differs. Each cycle has its own list of steps, whose choice can change a carbon-bearing precursor's growth hundreds of times, and decide whether there is any. A full layer can jam, since a step's products need their whole size in it, which can give a false lack of growth. Growth can be very sensitive to those sizes: making one residue 7% smaller cut one cycle's a hundredfold, and giving fragments that differ only in H their own sizes, in place of one, moved some onsets by over 200 K, in several functionals alike. Growth counts as the film's where it's near its composition, the precursor doesn't go on depositing with its residues, and no one foreign solid stays favoured, with over one atom a nm² of its foreign elements on the face, through all the doses (in unlimited growth, the precursor's) of the last cycle, or of most of the last ones where they swing. One usually is after some dose, so a real film may be impure. Growth doesn't count as self-limited where a longer dose of the precursor, or of a co-reactant with Al or Zn, was found to raise the deposit steeply, to several layers. All four functionals put every checked deposition from a halide, a carbonyl or RuO4 too far uphill, by about half of its enthalpy's mean size, so a lack of growth, or etching, may be false even where they agree. This model missed our pass mark against published processes (70% of each outcome right, and temperatures within 50 K, better than guessing their median and 75% in order). So did an earlier version, whose cases guided its changes. It ran at its own doses, on flat faces, and is fitted to no case, but wasn't built blind to any. Growth counted, self-limited or not, at any temperature that the paper tried, unless one foreign solid stayed favoured. The figures are rev-vdW-DF2's. Its new cases are too few for a pass. Of 6 processes that grew the metal, it grew it in 3, but all of those are just old cases with one more dose. In 6 that grew an oxide or a nitride, it grew no metal, but nothing else either. For 7 precursors, its temperatures of decomposition were a mean 219 K from the published ones (42% of the absolute temperature; +162 K with its sign), or 120 K (23%; +40 K) if their carbon can become graphite, against 85 K for guessing their median. Many of the published ones are only upper bounds, and one is disputed. On the old cases, which are no test of the changes, it grew the metal in 19 of the 24 that did (RPBE in 4, and rev-vdW-DF2 in 2 if every adsorbate crowds every other), and wrongly in 3 of the 11 that didn't. It was off by 78 K (16%; +58 K) in 18 lowest reported temperatures of growth, against 47 K for guessing, and by 267 K (50%; +255 K) in 8 of decomposition, or 126 K (24%; +37 K) with graphite, against 86 K. Temperatures outside 50 to 650 °C count as those ends, and without graphite 9 of the 15 precursors didn't decompose below 650 °C. Most of the processes that grew the metal burn the ligands of Ru, Rh or Ir, and none confirms the model's growth from a chloride, or of a silicide or an aluminide. The model also missed our pass mark on published processes for Co, Cu, Ni, Pt, W and four nitrides, with no silicide or aluminide among them. They were listed beforehand, but the model was then changed after runs on closely related cycles, and a few weren't calculated. In rev-vdW-DF2 it grew the metal in 13 of 15 that did (7 if every adsorbate crowds every other, and 4 in RPBE), though two of those were only a Cu precursor's own decomposition. The count stayed at 13 until more of nitrogen's steps were added, which made it 14, but that came after these results had been seen, so the gain is no test. It grew the metal in just 2 of 12 more that had been set aside as poorer tests. It grew a conducting nitride in 2 of 10 that did, and only from 450 °C. Of 28 that gave an oxide, another nitride or nothing, it wrongly grew the conductor in 11 (4 with that crowding), and nothing in 14. With O₂ or O₃ as the only co-reactant, all 12 processes of Co, Cu, Ni and W really gave oxides, but it gave the metal in 7. It was off by a mean 122 K (23% of the absolute temperature; +89 K with its sign) in 11 lowest reported temperatures of growth, most of all on the nitrides, against 79 K for guessing their median. In 11 temperatures of decomposition, many only bounds and none on Cu or Ni, it was off by 264 K (51%; +264 K), or 135 K (26%; +84 K) with graphite, against 66 K. Those figures count as 650 °C the 2 that didn't grow below that, and the 7 that didn't decompose (1 with graphite)."], "members": [{"member": "Pt(CH2CHCH2)2", "note": "With shared crowding, 50 K. The precursor's own deposition leaves 50 K of rev-vdW-DF2's window if its carbon can also become graphite with no barrier. At 300 °C rev-vdW-DF2 favours solid C after Pt(CH2CHCH2)2, by 1.39 eV an atom; and C after NH3, by 0.66 eV an atom. The model keeps such atoms on top, for another dose to remove, so a real film may be less pure, or that solid. As the precursor lands, a ligand already lets go of much of its hold on the metal, so its binding includes that, and its first barriers aren't those of the whole molecule. Whether a search finds such a form is partly chance, and can make similar precursors' binding differ by over 2 eV. The precursor's carbon has no sink in the model's main runs, so any that stays shuts the face, and limits the growth by assumption. A lack of deposition by the precursor alone, or a window's upper end, is therefore no sign that it's stable. In the other limit, if its carbon can also become graphite with no barrier, which may be too easy, the precursor alone first goes on depositing at 50 °C in rev-vdW-DF2. Only bare C atoms and chains become graphite, so any other fragments can jam the face, and delay that by over 100 K. Growth counts as self-limited at 250 to 325 °C in rev-vdW-DF2; 300 to 400 °C in r²SCAN+rVV10; 275 °C in optB88-vdW; 650 °C in RPBE, though it's unlimited at a lower temperature. Only thresholds tell the two apart, so it may still rise in step with the dose.", "rev-vdW-DF2": 75.0, "r²SCAN+rVV10": 150.0, "optB88-vdW": 25.0, "RPBE": 75.0}, {"member": "Pt(CH3)2(CO)2", "note": "The precursor's carbon has no sink in the model's main runs, so any that stays shuts the face, and limits the growth by assumption. A lack of deposition by the precursor alone, or a window's upper end, is therefore no sign that it's stable. In the other limit, if its carbon can also become graphite with no barrier, which may be too easy, the precursor alone first goes on depositing at 125 °C in rev-vdW-DF2. Only bare C atoms and chains become graphite, so any other fragments can jam the face, and delay that by over 100 K. Growth counts as self-limited at 125 °C in optB88-vdW, but may not be saturated, since at up to 100 K less the deposit rises steeply with a longer dose.", "rev-vdW-DF2": 0.0, "r²SCAN+rVV10": 25.0, "optB88-vdW": 0.0, "RPBE": 0.0}, {"member": "Pt(CH3)2(cod)", "note": "With shared crowding, 0 K. At 400 °C rev-vdW-DF2 favours solid C after Pt(CH3)2(cod), by 1.16 eV an atom. The model keeps such atoms on top, for another dose to remove, so a real film may be less pure, or that solid. As the precursor lands, a ligand already lets go of much of its hold on the metal, so its binding includes that, and its first barriers aren't those of the whole molecule. Whether a search finds such a form is partly chance, and can make similar precursors' binding differ by over 2 eV. The precursor's carbon has no sink in the model's main runs, so any that stays shuts the face, and limits the growth by assumption. A lack of deposition by the precursor alone, or a window's upper end, is therefore no sign that it's stable. In the other limit, if its carbon can also become graphite with no barrier, which may be too easy, the precursor alone first goes on depositing at 450 °C in rev-vdW-DF2. Only bare C atoms and chains become graphite, so any other fragments can jam the face, and delay that by over 100 K.", "rev-vdW-DF2": 25.0, "r²SCAN+rVV10": 150.0, "optB88-vdW": 0.0, "RPBE": 0.0}, {"member": "Pt(CH3)3Cp", "note": "With shared crowding, 125 K. At 125 °C rev-vdW-DF2 favours solid C after Pt(CH3)3Cp, by 1.02 eV an atom; and C after NH3, by 1.02 eV an atom. The model keeps such atoms on top, for another dose to remove, so a real film may be less pure, or that solid. As the precursor lands, a ligand already lets go of much of its hold on the metal, so its binding includes that, and its first barriers aren't those of the whole molecule. Whether a search finds such a form is partly chance, and can make similar precursors' binding differ by over 2 eV. The precursor's carbon has no sink in the model's main runs, so any that stays shuts the face, and limits the growth by assumption. A lack of deposition by the precursor alone, or a window's upper end, is therefore no sign that it's stable. In the other limit, if its carbon can also become graphite with no barrier, which may be too easy, the precursor alone first goes on depositing at 425 °C in rev-vdW-DF2. Only bare C atoms and chains become graphite, so any other fragments can jam the face, and delay that by over 100 K. At 375 °C in optB88-vdW the cycles don't settle, but swing, and their mean is given. Such swings need the model's uniform layer, and may not be real.", "rev-vdW-DF2": 150.0, "r²SCAN+rVV10": 200.0, "optB88-vdW": 0.0, "RPBE": 0.0}, {"member": "Pt(MeCp)(CH3)3", "note": "At 400 °C rev-vdW-DF2 favours solid C after Pt(MeCp)(CH3)3, by 0.95 eV an atom; and C after NH3, by 0.06 eV an atom. The model keeps such atoms on top, for another dose to remove, so a real film may be less pure, or that solid. The precursor's carbon has no sink in the model's main runs, so any that stays shuts the face, and limits the growth by assumption. A lack of deposition by the precursor alone, or a window's upper end, is therefore no sign that it's stable. In the other limit, if its carbon can also become graphite with no barrier, which may be too easy, the precursor alone first goes on depositing at 425 °C in rev-vdW-DF2. Only bare C atoms and chains become graphite, so any other fragments can jam the face, and delay that by over 100 K. ", "rev-vdW-DF2": 25.0, "r²SCAN+rVV10": 75.0, "optB88-vdW": 0.0, "RPBE": 0.0}, {"member": "Pt(PF3)4", "note": "With shared crowding, 25 K. ", "rev-vdW-DF2": 0.0, "r²SCAN+rVV10": 0.0, "optB88-vdW": 0.0, "RPBE": 0.0}, {"member": "Pt(acac)2", "note": "With shared crowding, 200 K. The precursor's own deposition leaves 50 K of rev-vdW-DF2's window if its carbon can also become graphite with no barrier. At 300 °C rev-vdW-DF2 favours solid C after Pt(acac)2, by 1.09 eV an atom. The model keeps such atoms on top, for another dose to remove, so a real film may be less pure, or that solid. The precursor's carbon has no sink in the model's main runs, so any that stays shuts the face, and limits the growth by assumption. A lack of deposition by the precursor alone, or a window's upper end, is therefore no sign that it's stable. In the other limit, if its carbon can also become graphite with no barrier, which may be too easy, the precursor alone first goes on depositing at 175 °C in rev-vdW-DF2. Only bare C atoms and chains become graphite, so any other fragments can jam the face, and delay that by over 100 K.", "rev-vdW-DF2": 250.0, "r²SCAN+rVV10": 300.0, "optB88-vdW": 125.0, "RPBE": 0.0}, {"member": "PtF6", "note": "With shared crowding, 25 K. At 100 °C rev-vdW-DF2 favours solid PtF4 after PtF6, by 0.26 eV an atom. The model keeps such atoms on top, for another dose to remove, so a real film may be less pure, or that solid. PtF4 or PtF5 leaves as fast as its vapour pressure in the model allows at 50 to 75 °C in rev-vdW-DF2; 175 to 225 °C in r²SCAN+rVV10; 125 to 150 °C in optB88-vdW. That rate is an upper bound, and the pressure can be several powers of ten off, so any etching, onset or end of growth there is unsure.", "rev-vdW-DF2": 100.0, "r²SCAN+rVV10": 200.0, "optB88-vdW": 150.0, "RPBE": 0.0}], "agreement": {"margin": 25.0, "all methods but RPBE": {"on_each_member's_sign": {"agree": 2, "disagree": 0, "too_close_to_tell": 6}, "on_each_pair's_order": {"agree": 10, "disagree": 1, "too_close_to_tell": 17}}, "all methods": {"on_each_member's_sign": {"agree": 0, "disagree": 0, "too_close_to_tell": 8}, "on_each_pair's_order": {"agree": 0, "disagree": 4, "too_close_to_tell": 24}}, "r²SCAN+rVV10 against rev-vdW-DF2": {"on_each_member's_sign": {"agree": 4, "disagree": 0, "too_close_to_tell": 4}, "on_each_pair's_order": {"agree": 19, "disagree": 0, "too_close_to_tell": 9}, "mean_difference": 59.4, "mean_absolute_difference_as_percent_of_the_mean_size": 76.0, "mean_absolute_difference_in_changes_between_members_as_percent_of_their_mean_size": 47.7}, "optB88-vdW against rev-vdW-DF2": {"on_each_member's_sign": {"agree": 2, "disagree": 0, "too_close_to_tell": 6}, "on_each_pair's_order": {"agree": 10, "disagree": 1, "too_close_to_tell": 17}, "mean_difference": -40.6, "mean_absolute_difference_as_percent_of_the_mean_size": 68.0, "mean_absolute_difference_in_changes_between_members_as_percent_of_their_mean_size": 78.4}, "RPBE against rev-vdW-DF2": {"on_each_member's_sign": {"agree": 1, "disagree": 0, "too_close_to_tell": 7}, "on_each_pair's_order": {"agree": 4, "disagree": 2, "too_close_to_tell": 22}, "mean_difference": -68.8, "mean_absolute_difference_as_percent_of_the_mean_size": 88.0, "mean_absolute_difference_in_changes_between_members_as_percent_of_their_mean_size": 100.9}}}]}